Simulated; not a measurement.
{"formula": "Hf4V3Mn5", "space_group": "Amm2", "property": "plasma frequency and Fermi velocity", "method": {"name": "r²SCAN", "program": "The DFT code and BoltzTraP2 26.3.1", "known_error": "In our tests on 28 metals, its plasma frequencies missed the measured ones by 13% in the median and were mostly too high, most of all in the magnets Fe and FeSn, at 1.7 and 2.6 times the measured."}, "notes": ["BoltzTraP2 interpolated the bands from 505 irreducible k-points. The sums over the Fermi surface are at 300 K, without spin–orbit coupling. The plasma frequency is Drude's, unscreened. All electrons are taken to have one mean free path λ, which isn't calculated. Correlations that make electrons heavier are left out.", "These are the figures of the magnetic order that is given, and can change much with that order.", "The remaining notes are on the crystal's structure and ground state.", "r²SCAN can give a metal moments that are too large, or that the real one lacks, and can choose the wrong order."], "values": {"plasma_frequency_eV": 1.97, "rms_fermi_velocity_1e5_m_per_s": 2.07, "resistivity_times_mean_free_path_1e-16_ohm_m2": 28.2, "lowest_plasma_frequency_eV": 1.87, "highest_plasma_frequency_eV": 2.11, "resistivity_times_mean_free_path_along_best_axis_1e-16_ohm_m2": 23.9, "resistivity_times_mean_free_path_along_worst_axis_1e-16_ohm_m2": 32.2, "spin_polarisation_of_current_percent": -2}, "structure": {"cell": {"a": 8.017, "b": 5.268, "c": 8.933}, "sites": [["Hf", "4c", 0.1924, 0, 0], ["Hf", "4c", 0.3152, 0, 0.3328], ["V", "2a", 0, 0, 0.4963], ["V", "4c", 0.2579, 0, 0.6684], ["Mn", "2b", 0.5, 0, 0.8376], ["Mn", "4d", 0, 0.2466, 0.2516], ["Mn", "4e", 0.5, 0.2441, 0.0817]], "relaxed_in": "r²SCAN", "starting_structure": "a guess, made by putting other elements into another crystal's structure, and relaxing or resizing it with learned potentials"}, "ground_state": {"method": "r²SCAN", "program": "dft", "energy_above_hull_meV_per_atom": 15, "magnetic_order": "ferrimagnetic"}, "notes_on_the_results": {"notes": ["The plasma frequency is 2.11 eV along b, 1.92 along a and 1.87 along c, with a root mean square of 1.97.", "The resistivity times λ is 23.9 × 10⁻¹⁶ Ω m² along b, 29.8 along a and 32.2 along c, with a harmonic mean of 28.2.", "The mean plasma frequency is 1.38 eV for the majority spin and 1.41 eV for the minority spin, which add in squares. In these sums the two spins have 0.27 and 0.28 states per eV and atom, with root-mean-square velocities of 2.07 and 2.06 × 10⁵ m/s. With one relaxation time, the current's spin polarisation is 2%, in favour of the minority spin."]}, "run_times": {"this_property": ["r²SCAN single point with band energies, 5 runs (12 atoms, 480 k-points, spin-polarised): from 49 s (bands at 78 k-points) to 2.1 min (bands at 505 k-points) on 16 vCPUs (AMD EPYC), summing to 7.4 min.", "BoltzTraP2, band interpolation and Boltzmann transport, 3 runs (12 atoms, 17 bands): from 4 s (78 irreducible k-points) to 6 s (505 irreducible k-points) on 4 vCPUs (AMD EPYC), summing to 15 s.", "Together these used 2.0 vCPU-hours."]}}